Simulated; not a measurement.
{"property": "nucleation of a metal on a surface: a small cluster, flat against heaped", "metal": "Mn", "atoms": 4, "substrate": "bare β-Si₃N₄(0001)", "series": ["Mn clusters on bare β-Si₃N₄(0001), by the number of atoms", "Clusters of 4 atoms on bare β-Si₃N₄(0001), by the metal", "Clusters of 4 Mn atoms, by the substrate"], "slab": "The slab was cut from the bulk crystal, with five atomic planes. Its lowest layers are held at the bulk's places, and their cut bonds are capped with H. Its top was annealed with the learned potential PET-MAD-S 1.6, and r²SCAN+rVV10 then chose among several forms. Its cell has 123 atoms. This is the cleaved face, whose threefold Si and twofold N atoms have states in the gap. The crystal's own narrow channels run straight through the slab, to its held back. So a structure in which the slab's atoms have moved far can count some of that gain as binding.", "method": "Plane-wave PAW DFT, with a dipole correction, a 2×2 k-mesh and 0.03 eV of Gaussian smearing, from which the energies are extrapolated to none. r²SCAN+rVV10 (cutoff 510 eV) chose the structures. PBEsol (510 eV) and rev-vdW-DF2 (510 eV) relaxed those again wherever they give a value, with no wider search. All are on r²SCAN+rVV10's lattice. HSE06+D3(BJ) (510 eV) gives single points on r²SCAN+rVV10's structures. In the DFT code each final energy had a search for lower electronic states with collinear spins, which doesn't try every magnetic order. There is no spin–orbit, zero-point or thermal term, and no vibrations were calculated. The free atom is in each method's lowest state, which needn't be the real atom's.", "search": "The learned potentials PET-MAD-S v1.6.0 and PET-OMat-S v1.0.0 (with D3) and a third one relaxed 450 random, grown and altered starts, and any that split or came within 4.3 Å of its periodic image was dropped. r²SCAN+rVV10 at 450 eV on a 1×1 k-mesh shifted off Γ began to relax 19 of their low structures, and went on with 7, of which 2 had the full settings. A potential also chose some of the relaxations' steps, but every structure here ends on DFT's own forces (at most 0.06 eV/Å, or 0.08 in the other relaxed methods).", "definitions": "A cluster is heaped if an atom sits on top of others, or stands over 1.2 Å above one and clearly further from the slab, so an upright one counts. Any other is called flat, and can be tilted, puckered or even three-dimensional. Either may be a saddle. One under which a bond of the slab has parted counts apart, as reacted. Reactions, alloying and defects weren't searched for. But for their difference, the energies are of the lower of flat and heaped, and a positive binding is a gain.", "known_errors": "This method missed our own marks against measurements. In r²SCAN+rVV10, dimers' binding on metals had a median error of 47% (0.09 eV; always guessing the measured median gives 34%), too strong in 6 of 14, with the right sign in 10 of 11 changes over 0.1 eV. Lone atoms' binding, nearly all on metals, had a median error of 26% (0.53 eV; always guessing the measured median gives 15%), too strong in 21 of 26, with the right sign in 48 of 62 changes over 0.1 eV. Whether the flat cluster of six is the lower gave the observed wetting in 50 of 59 pairs, and wrongly said 'wets' in 9 and 'does not wet' in 0, while guessing that metals alone are wetted gets 50. No nitride, silica or passivated face was among these. A search of twice the effort from another seed, on 25 random pairs of this sort, ended over 0.1 eV lower for 8 of 129 structures and as much higher for 1 (by at most 1.2 eV, or 11% of that one's binding against free atoms). It found 6 forms that the first hadn't, and missed 3. With a denser mesh (and a metal one layer thicker) or a wider sheet, the binding per atom of 12 clusters of four against free atoms moved by at most 0.09 eV (2%). Heaped less flat moved by at most 0.11 eV (10% of its mean size), but for one case whose new search missed the lowest heap, by 2.0 eV.", "doubts": ["Some of these results are doubtful; see the notes after them."], "note": "Its flat form's atoms differ in height by 0.8 Å, so that form isn't a level layer. Its heaped form reaches 1.8 Å deeper than the flat one, into the surface or a hollow of it, and so isn't a mound on top.", "energies_eV": {"heaped less flat, for the whole cluster (positive if flat is lower)": {"r²SCAN+rVV10": 0.64, "PBEsol": 0.86, "rev-vdW-DF2": 0.95, "HSE06+D3(BJ)": 0.62}, "binding per atom, against lone adatoms": {"r²SCAN+rVV10": -0.54, "PBEsol": -0.48, "rev-vdW-DF2": -0.39, "HSE06+D3(BJ)": -0.51}, "binding of the last atom, against a lone adatom": {"r²SCAN+rVV10": -0.86, "PBEsol": -0.69, "rev-vdW-DF2": -0.59}, "binding per atom, against free atoms": {"r²SCAN+rVV10": 3.95, "PBEsol": 4.31, "rev-vdW-DF2": 3.87, "HSE06+D3(BJ)": 3.64}, "binding against two clusters, of 2 and 2 atoms": {"r²SCAN+rVV10": 0.58, "PBEsol": -0.22, "rev-vdW-DF2": 0.64, "HSE06+D3(BJ)": 0.44}}, "agreement_on_the_sign": {"heaped less flat, for the whole cluster (positive if flat is lower)": "all 4 methods agree", "binding per atom, against lone adatoms": "all 4 methods agree"}, "changes_of_form": ["The methods' values for the flat cluster are of unlike magnetic states, whose atoms' moments sum to 9.4 μB in r²SCAN+rVV10, 0.2 μB in PBEsol, 0.2 μB in rev-vdW-DF2 and 9.5 μB in HSE06+D3(BJ)."], "structures_in_r²SCAN+rVV10": {"surface_cell_ang": [[13.16, 0.0], [-6.58, 11.4]], "flat": {"shape": "planar", "raised_atoms": 0, "distances_between_neighbours_ang": [2.73, 2.78, 2.79, 3.15], "each_atom's_nearest_in_the_slab_ang": ["N 2.01", "N 1.94", "N 1.94", "N 2.03, N 2.07"], "heights_over_the_clean_slab's_highest_atom_but_H_ang": [1.24, 1.2, 1.22, 0.43], "largest_move_of_a_slab_atom_but_H_ang": 0.4, "bader_charge_e": 2.98, "atoms'_Hirshfeld_moments_muB": [4.4, 4.5, 4.5, -4.0], "moment_of_the_cell_muB": 10.0, "highest_filled_and_lowest_empty_level_on_the_mesh_from_the_vacuum_eV": [-4.68, -3.34], "binding_within_the_cluster_lifted_off_and_frozen_eV": 2.48, "binding_of_that_frozen_cluster_to_the_slab_eV": 13.32, "distance_to_its_periodic_image_ang": 8.1, "atoms_from_its_middle_ang": ["Mn 0.49 0.31 0.22", "Mn -1.85 -1.09 0.18", "Mn -1.92 1.70 0.20", "Mn 3.27 -0.92 -0.59"], "nearest_slab_atoms_ang": ["N -1.26 2.74 -1.30", "N -3.09 -1.13 -1.31", "N 1.35 -0.77 -1.25", "N 5.22 -1.12 -1.26", "N 3.39 0.27 -2.65", "Si 4.41 -1.15 -2.81", "Si -3.62 0.48 -1.19", "Si 0.40 2.42 -1.17", "Si 0.11 -2.05 -1.16", "Si 2.91 -3.36 -1.30", "N 3.32 -2.47 -2.79", "Si 1.65 0.11 -2.73", "Si -2.55 -1.95 -2.69", "Si -2.23 2.74 -2.70", "N -0.79 -2.06 -2.69", "N -3.26 1.32 -2.71", "N 0.94 1.67 -2.71", "N 1.15 -3.49 -1.03"]}, "heaped": {"shape": "three-dimensional", "raised_atoms": 3, "distances_between_neighbours_ang": [2.66, 2.66, 2.66, 3.04, 3.04, 3.04], "each_atom's_nearest_in_the_slab_ang": ["N 2.33, N 2.33, N 2.33", "N 2.00", "N 2.00", "N 2.00"], "heights_over_the_clean_slab's_highest_atom_but_H_ang": [-1.38, 1.24, 1.24, 1.24], "largest_move_of_a_slab_atom_but_H_ang": 0.45, "bader_charge_e": 2.96, "atoms'_Hirshfeld_moments_muB": [4.3, 4.3, 4.3, 4.3], "moment_of_the_cell_muB": 18.0, "highest_filled_and_lowest_empty_level_on_the_mesh_from_the_vacuum_eV": [-4.32, -3.22], "binding_within_the_cluster_lifted_off_and_frozen_eV": 3.99, "binding_of_that_frozen_cluster_to_the_slab_eV": 11.17, "distance_to_its_periodic_image_ang": 10.9, "atoms_from_its_middle_ang": ["Mn 0.00 0.00 -1.96", "Mn -0.77 1.33 0.65", "Mn -0.77 -1.33 0.66", "Mn 1.54 0.00 0.65"], "nearest_slab_atoms_ang": ["N 2.24 -1.05 -0.89", "N -0.21 2.47 -0.89", "N -2.03 -1.42 -0.89", "N 0.19 -2.30 -2.28", "N -2.09 0.98 -2.28", "N 1.89 1.32 -2.28", "Si -2.57 0.19 -0.69", "Si 1.12 -2.32 -0.69", "Si 1.45 2.13 -0.69", "Si 2.78 -0.23 -2.26", "Si -1.19 2.52 -2.26", "Si -1.59 -2.29 -2.26", "N -0.22 2.38 -3.74", "N 2.17 -0.99 -3.74", "N -1.95 -1.38 -3.74", "Si 1.16 -2.40 -3.74", "Si -2.66 0.20 -3.74", "Si 1.50 2.20 -3.74"]}}, "states_in_HSE06+D3(BJ)": {"flat": {"moment_of_the_cell_muB": 10.0, "highest_filled_and_lowest_empty_level_on_the_mesh_from_the_vacuum_eV": [-4.9, -2.83]}, "heaped": {"moment_of_the_cell_muB": 18.0, "highest_filled_and_lowest_empty_level_on_the_mesh_from_the_vacuum_eV": [-4.38, -2.83]}, "clean slab": {"band_edges_from_the_vacuum_on_a_3x3_mesh_through_Gamma_eV": [-6.75, -3.02]}, "D3's_part_of_heaped_less_flat_which_can_jump_with_coordination_eV": -0.01}, "lone_adatom": {"binding_against_the_free_atom_eV": {"r²SCAN+rVV10": 4.49, "PBEsol": 4.79, "rev-vdW-DF2": 4.25, "HSE06+D3(BJ)": 4.15}, "in_r²SCAN+rVV10": {"each_atom's_nearest_in_the_slab_ang": ["N 2.04, N 2.14, N 2.26"], "heights_over_the_clean_slab's_highest_atom_but_H_ang": [0.17], "largest_move_of_a_slab_atom_but_H_ang": 0.37, "bader_charge_e": 1.22, "atoms'_Hirshfeld_moments_muB": [4.1], "moment_of_the_cell_muB": 3.0, "highest_filled_and_lowest_empty_level_on_the_mesh_from_the_vacuum_eV": [-5.44, -3.54]}}, "free_atom's_unpaired_electrons": {"r²SCAN+rVV10": 5.0, "PBEsol": 5.0, "rev-vdW-DF2": 5.0, "HSE06+D3(BJ)": 5.0}, "clean_slab_in_r²SCAN+rVV10": {"band_edges_from_the_vacuum_on_a_3x3_mesh_through_Gamma_eV": [-6.19, -3.34]}, "other_runs": "Those of the lone adatom, the clean slab and the other references are in this pair's record of two atoms, and each smaller cluster's in its own.", "notes_on_the_results": {"doubts": ["An atom of the heaped cluster of 3 lies 1.2 Å below the slab's highest atom but H, and so in the surface or a hollow of it.", "An atom of the heaped cluster lies 1.4 Å below the slab's highest atom but H, and so in the surface or a hollow of it.", "The program questioned the state or energy of the heaped cluster in HSE06+D3(BJ) (dispersion_reference_change)."]}, "run_times": ["relaxations with a learned potential, and not DFT, 5 runs (127 atoms): 1 to 31 s each on one shared H100.", "search for a cluster's structures on the learned potential PET-MAD-S v1.6.0 (127 atoms): 1,064 s on 8 vCPUs (AMD EPYC).", "search for a cluster's structures on the learned potential PET-OMat-S v1.0.0 (127 atoms): 483 s on 8 vCPUs (Intel Xeon).", "r²SCAN+rVV10 points of a first look at a cluster, in the DFT code, 9 runs (127 atoms): 138 to 291 s each on 8 vCPUs (AMD EPYC, AMD EPYC 9755, Intel Xeon).", "r²SCAN+rVV10 points of a first look at a cluster (first steps chosen on PET-MAD-S v1.6.0, corrected to them), in the DFT code, 8 runs (127 atoms): 139 to 302 s each on 8 vCPUs (AMD EPYC, AMD EPYC 9755).", "r²SCAN+rVV10 points of a first look at a cluster (first steps chosen on PET-OMat-S v1.0.0, corrected to them), in the DFT code, 2 runs (127 atoms): 121 to 169 s each on 8 vCPUs (AMD EPYC, AMD EPYC 9755).", "r²SCAN+rVV10 points that relax a cluster, in the DFT code, 2 runs (127 atoms): 162 to 769 s each on 8 vCPUs (AMD EPYC 9755, Intel Xeon).", "r²SCAN+rVV10 points that relax a cluster (first steps chosen on PET-MAD-S v1.6.0, corrected to them), in the DFT code, 4 runs (127 atoms): 351 to 2,511 s each on 8 vCPUs (AMD EPYC 9755, Intel Xeon).", "r²SCAN+rVV10 points that relax a cluster (first steps chosen on PET-OMat-S v1.0.0, corrected to them), in the DFT code (127 atoms): 145 s on 8 vCPUs (AMD EPYC).", "r²SCAN+rVV10 points that relax a cluster, with the search for lower states, in the DFT code (127 atoms): 1,370 s on 16 vCPUs (AMD EPYC).", "r²SCAN+rVV10 points that relax a cluster, with the search for lower states (first steps chosen on PET-OMat-S v1.0.0, corrected to them), in the DFT code (127 atoms): 515 s on 16 vCPUs (Intel Xeon).", "PBEsol points that relax a cluster, with the search for lower states, in the DFT code (127 atoms): 1,477 s on 16 vCPUs (AMD EPYC).", "rev-vdW-DF2 points that relax a cluster, with the search for lower states, in the DFT code (127 atoms): 2,645 s on 16 vCPUs (Intel Xeon).", "HSE06+D3(BJ) single point of a cluster on its slab, with the search for lower states, in the DFT code, 2 runs (127 atoms): 1,769 to 4,540 s each on 32 vCPUs (AMD EPYC, Intel Xeon).", "r²SCAN+rVV10 single points of a cluster lifted off its slab, with the search for lower states, in the DFT code, 2 runs (4 atoms): 173 to 177 s each on 8 vCPUs (AMD EPYC, Intel Xeon).", "PBEsol points that relax a cluster, with the search for lower states (first steps chosen on PET-OMat-S v1.0.0, corrected to them), in the DFT code (127 atoms): 260 s on 16 vCPUs (AMD EPYC).", "rev-vdW-DF2 points that relax a cluster, with the search for lower states (first steps chosen on PET-OMat-S v1.0.0, corrected to them), in the DFT code (127 atoms): 225 s on 16 vCPUs (AMD EPYC)."]}